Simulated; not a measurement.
{"formula": "Mn4Zn9", "space_group": "I-43m", "property": "magnetic ground state among collinear orders", "method": {"name": "r²SCAN", "program": "dft", "known_error": "On metals of V to Ni other than oxides and halides in our tests, it told rightly whether a magnet has a net moment or is an antiferromagnet in 82 of 96, made strong magnets' net moments 14% too large on average, and gave moments to 13 of 22 that have no magnetic order. Its competing phases and elements may have used any of our builds. Put on one zero, their energies agreed within 0.13 meV per atom in nine of ten, but about one magnetic run in fifty ended in another state."}, "notes": ["The moments are spins alone, and a site's is that within a sphere whose radius is about 0.4 of its atom's shortest bond.", "A label such as Mn1 counts that element's sites, in the structure's order.", "The polarisation is averaged over about 0.1 eV.", "Moments that are too large can reverse the polarisation's sign, as they do in iron.", "In our tests r²SCAN made most magnetic metals' net moments too large, a few by over half. A weak moment can be several times too large, and even a large one may not be real."], "caution": "Some of these results are doubtful; see the notes after them.", "structure": {"cell": {"a": 9.063}, "sites": [["Mn", "8c", 0.1077, 0.1077, 0.1077], ["Mn", "8c", 0.3262, 0.3262, 0.3262], ["Zn", "12e", 0.3563, 0, 0], ["Zn", "24g", 0.1874, 0.1874, 0.5336]], "relaxed_in": "r²SCAN", "starting_structure": "a guess, made by putting other elements into another crystal's structure, and relaxing or resizing it with learned potentials"}, "values": {"magnetic_order": "ferrimagnetic", "kind_of_order_is_decided_in_this_method": false, "net_moment_μB_per_formula_unit": 7.05, "magnetisation_T": 0.44, "site_moments_μB": {"Mn1": [3.61, 3.53], "Mn2": [3.46, -3.53], "Zn1": [0.01, -0.02, -0.05], "Zn2": [0.04, -0.04, 0.0]}, "spin_polarisation_at_fermi_level_percent": 10, "list_of_orders": [{"order": "spins opposed in 1/4 of the Mn1–Mn2 pairs at 2.74 Å, none of the Mn1–Mn1 pairs at 2.74 Å and 1/4 of the Mn1–Mn2 pairs at 3.39 Å", "energy_meV_per_magnetic_atom": -22}, {"order": "the ground state's order (spins opposed in half of the Mn1–Mn2 pairs at 2.74 Å, none of the Mn1–Mn1 pairs at 2.74 Å and half of the Mn1–Mn2 pairs at 3.39 Å)", "energy_meV_per_magnetic_atom": -16.6}, {"order": "spins opposed in half of the Mn1–Mn2 pairs at 2.74 Å, half of the Mn1–Mn1 pairs at 2.74 Å and all of the Mn1–Mn2 pairs at 3.39 Å", "energy_meV_per_magnetic_atom": -8.7}, {"order": "parallel spins", "energy_meV_per_magnetic_atom": 0}, {"order": "spins opposed in all of the Mn1–Mn2 pairs at 2.74 Å, none of the Mn1–Mn1 pairs at 2.74 Å and all of the Mn1–Mn2 pairs at 3.39 Å", "energy_meV_per_magnetic_atom": 28}]}, "ground_state": {"method": "r²SCAN", "program": "dft", "energy_above_hull_meV_per_atom": 62}, "notes_on_the_results": {"notes": ["By their coarse meshes of k-points, the list's energies can be several meV off.", "The magnetic order is undecided, since the lowest states are too close to rank with confidence. One of them has a net moment of 10.7 μB per formula unit, and the values are for another. Spins are opposed in half of the Mn1–Mn2 pairs at 2.69 Å and in none of the Mn1–Mn1 pairs at 2.76 Å.", "This is the lowest state found from 25 collinear starts. The list's distances and energies, per Mn, are from rougher runs with fewer k-points, on the structure relaxed from parallel spins. With the two compared states relaxed and with the full k-points, this state lies 25 meV per Mn below parallel spins. The order that is lowest in the list ends 2.2 meV per Mn above this one. The list leaves out further states, from −6.1 up.", "In its magnetic order, a distortion strains the crystal by up to 0.6% and shifts atoms by up to 0.08 Å, which is averaged out in the structure that is given."]}}